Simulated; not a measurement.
{"material": "Im-3m Mo(110) on P-3m1 MgCl₂(0001)", "family": "metals on semiconductors and insulators", "design": {"substrate": "MgCl2", "film": "Mo", "fit": 1}, "method": "One abrupt interface between two stoichiometric slabs in vacuum, at 0 K, with the film strained to the substrate. Indices are on the axes of each space group's standard setting. Each crystal was relaxed beforehand in r²SCAN+rVV10 in VASP. The learned potential PET-MAD ranked its faces and endings, and with D3 chose the arrangement, and but for magnetic metals and some other magnets set the film's thinning and inner displacements and each slab's far face, which DFT holds as they are. r²SCAN+rVV10 in our DFT code (PAW, 480 eV, dipole correction) relaxed up to 6 Å on each side of the interface, and the same atoms of each slab alone, for up to three pairs of endings. The values are those of the pair with the highest work of separation less the cost of its two cuts, which is the potential's less what the bare slabs gain in DFT. Band edges are those of the unstrained bulk crystals in HSE06, plus any spin–orbit shift from r²SCAN in VASP, lined up by the atoms' potentials in each slab's middle, and followed to the interface along any field there.", "check_against_measurements": {"summary": "The barriers were compared with published measurements on 249 pairs, whatever face was measured and with a pair's two barriers related by its measured gap, and were 0.45 eV off for electrons and 0.53 for holes (root mean square), with the largest misses on wide gaps. Their differences between two substrates under one metal beat predicting none, though for electrons only narrowly without the gaps of over 5 eV, but those between two metals on one substrate didn't: they were 0.44 eV off against 0.38, though 70% of those measured at 0.2 eV or more had the right sign. The works were compared with those of 62 pairs, mostly from liquid drops on ceramics or glass and then raised by 28% (the median by which the solid metals' calculated surface energies exceed their liquids' measured surface tensions), and were 0.76 J/m² too high on average, most of all on nitrides, SiC and diamond, and their differences were worse than predicting none (1.04 against 0.54 J/m²). The dipole is unchecked. Where two metals' barriers were calculated to differ by 0.65 eV or more, the measured difference was typically a third of that, so a ranking of metals is the calculation's, and may not hold in real contacts. The 25 electron barriers that were calculated at 0.6 eV or less, with 1.5 eV or more for holes, were 0.5 eV too low on average. About a fifth of the library was added after this comparison: most of its magnets, ordered alloys and semimetals, every crystal of over 24 atoms, and those with Pr, Nd or a noble gas. Eleven electron barriers with those metals, seven of them Cr's, were then 0.77 eV off, or 0.43 without Cr on BN, which was 2.2 eV too low. Three more were stopped unfinished.", "properties": {"electron barrier": {"bar": "missed, with an error in a change of substrate of 0.63 eV, against a bar of 0.40 and 1.31 for predicting no change", "least_change_taken_as_resolved": "0.65 eV"}, "hole barrier": {"bar": "missed, with an error in a change of substrate of 0.80 eV, against a bar of 0.40 and 1.71 for predicting no change", "least_change_taken_as_resolved": "0.8 eV"}}, "failed": {"a barrier's change between two metals on one substrate": "an error of 0.44 eV, against a bar of 0.40 and 0.38 for predicting no change", "work of separation": "an error in a change of 1.04 J/m², against a bar of 0.45 and 0.54 for predicting no change"}}, "warnings": ["Nothing tests how far the two crystals would react in time, or whether this interface could be grown. Other faces, endings or oxygen contents can give very different values."], "caution": "Some of these results are doubtful; see the notes after them.", "substrate": {"formula": "MgCl2", "space_group": "P-3m1", "lattice_lengths_A": [3.615, 3.615, 5.845], "face": "(0001)", "cells_in_the_ending": 1, "outer_planes_before_relaxing": "Cl, Mg at 1.4 Å, Cl at 2.7 Å", "on_the_relaxed_bare_face": "each element's outermost atom lies at a depth of 0.0 Å for Cl and 1.4 Å for Mg", "hse06_gap_eV": 7.0, "r2scan_rvv10_gap_without_spin_orbit_coupling_eV": 6.38, "spin_orbit_coupling_included": false, "bare_ionisation_energy_eV": 8.92, "bare_electron_affinity_eV": 1.92}, "film": {"formula": "Mo", "space_group": "Im-3m", "lattice_lengths_A": [3.149, 3.149, 3.149], "face": "(110)", "cells_in_the_ending": 1, "outer_planes_before_relaxing": "Mo, Mo at 2.2 Å", "note": "The lattice lengths are the unstrained crystal's, and the bare levels the strained film's.", "bare_work_function_eV": 4.67}, "fit": "8 cells of Mo(110) on 5 of MgCl₂(0001), with [001] along [1-100], in 56.6 Å² and 108 atoms; the film is strained by +1.5% and −0.6% in the plane and −0.3% along its normal", "values": {"electron_barrier_eV": 1.75, "hole_barrier_eV": 5.26, "work_of_separation_J_per_m2": 0.28, "shortest_distance_across_A": 3.29, "interface_dipole_eV": 1.01}, "standard_errors": {}, "definitions": {"electron_barrier_eV": "The substrate's conduction edge less the Fermi level.", "hole_barrier_eV": "The Fermi level less the substrate's valence edge.", "work_of_separation_J_per_m2": "The energy to part the interface into two relaxed slabs, with the film still strained.", "shortest_distance_across_A": "The shortest distance between an atom of the substrate and one of the film.", "interface_dipole_eV": "How far joining raises the film's levels against the substrate's, from where a common vacuum level puts them."}, "search": ["the learned potential PET-MAD, with D3's dispersion, relaxed 32 placings, and has a work of separation of 0.34 J/m² for this one", "MgCl₂ ends, before relaxing and in one cell of its face, in Cl, Mg at 1.4 Å, Cl at 2.7 Å"], "other_endings": [], "bonding": "shortest distance across 3.29 Å (Mo–Cl, the film's atom first); contacts within 1.17 times their covalent radii and 0.7 Å of both atoms' shortest: none", "structure": {"cell_A": [[0.0, 6.261, 0.0], [-9.037, -3.13, 0.0], [0.0, 0.0, 48.0]], "symbols": "Cl Mg Cl Cl Mg Cl Cl Mg Cl Cl Mg Cl Cl Mg Cl Cl Mg Cl Cl Mg Cl Cl Mg Cl Cl Mg Cl Cl Mg Cl Cl Mg Cl Cl Mg Cl Cl Mg Cl Cl Mg Cl Cl Mg Cl Cl Mg Cl Cl Mg Cl Cl Mg Cl Cl Mg Cl Cl Mg Cl Mo Mo Mo Mo Mo Mo Mo Mo Mo Mo Mo Mo Mo Mo Mo Mo Mo Mo Mo Mo Mo Mo Mo Mo Mo Mo Mo Mo Mo Mo Mo Mo Mo Mo Mo Mo Mo Mo Mo Mo Mo Mo Mo Mo Mo Mo Mo Mo", "substrate_atoms": 60, "positions_from_the_learned_potential_A": [[-5.43, 1.04, 6.87], [-7.24, -0.0, 8.24], [-7.23, 2.08, 9.61], [-5.42, 1.04, 12.7], [-7.23, -0.0, 14.07], [-7.23, 2.09, 15.43], [-5.42, 1.04, 18.55], [-7.23, -0.0, 19.91], [-7.23, 2.09, 21.28], [-5.43, 1.04, 24.33], [-7.25, -0.01, 25.65], [-7.22, 2.07, 27.08], [-1.81, 1.04, 6.87], [-3.62, -0.0, 8.24], [-3.62, 2.08, 9.61], [-1.81, 1.04, 12.7], [-3.61, -0.0, 14.07], [-3.61, 2.09, 15.43], [-1.81, 1.04, 18.55], [-3.61, -0.0, 19.91], [-3.61, 2.09, 21.28], [-1.82, 1.02, 24.33], [-3.63, 0.0, 25.67], [-3.61, 2.08, 27.04], [-3.62, 4.17, 6.87], [-5.43, 3.13, 8.24], [-5.43, -1.05, 9.61], [-3.61, 4.17, 12.7], [-5.42, 3.13, 14.07], [-5.42, -1.04, 15.43], [-3.61, 4.17, 18.55], [-5.42, 3.13, 19.91], [-5.42, -1.04, 21.28], [-3.63, 4.18, 24.34], [-5.43, 3.12, 25.66], [-5.46, -1.05, 27.08], [-7.23, -2.09, 6.87], [-0.01, 6.26, 8.24], [-0.0, 2.08, 9.61], [-7.23, -2.09, 12.7], [0.0, 0.0, 14.07], [-9.04, -1.04, 15.43], [-7.23, -2.09, 18.55], [0.0, 0.0, 19.91], [-9.04, -1.04, 21.28], [-7.24, -2.1, 24.33], [-0.01, -0.0, 25.67], [-0.03, 2.09, 27.04], [-0.0, 4.17, 6.87], [-1.81, 3.13, 8.24], [-1.81, 5.21, 9.61], [-0.0, 4.17, 12.7], [-1.81, 3.13, 14.07], [-1.81, 5.22, 15.43], [-0.0, 4.17, 18.55], [-1.81, 3.13, 19.91], [-1.81, 5.22, 21.28], [-0.01, 4.18, 24.33], [-1.82, 3.12, 25.64], [-1.82, 5.2, 27.09], [-8.62, 2.03, 41.13], [-8.62, -2.67, 39.03], [-8.62, 2.03, 36.81], [-8.62, -2.66, 34.61], [-8.63, 2.03, 32.37], [-8.62, -2.66, 30.31], [-6.36, 0.47, 41.13], [-6.36, 2.03, 39.03], [-6.36, 0.47, 36.81], [-6.36, 2.03, 34.61], [-6.36, 0.47, 32.38], [-6.37, 2.03, 30.26], [-1.84, 3.6, 41.13], [-1.84, 5.16, 39.03], [-1.84, 3.6, 36.81], [-1.84, 5.16, 34.61], [-1.84, 3.6, 32.38], [-1.85, 5.17, 30.2], [-8.62, -1.1, 41.13], [-8.62, 0.46, 39.03], [-8.62, -1.1, 36.81], [-8.62, 0.47, 34.61], [-8.61, -1.1, 32.39], [-8.62, 0.46, 30.3], [-6.36, 3.6, 41.13], [-6.36, -1.1, 39.03], [-6.36, 3.6, 36.81], [-6.36, -1.1, 34.61], [-6.36, 3.6, 32.38], [-6.35, -1.1, 30.26], [-4.1, 2.03, 41.13], [-4.1, 3.59, 39.03], [-4.1, 2.03, 36.81], [-4.1, 3.6, 34.61], [-4.11, 2.03, 32.38], [-4.09, 3.59, 30.3], [-1.84, 0.47, 41.13], [-1.84, 2.03, 39.03], [-1.84, 0.47, 36.81], [-1.84, 2.03, 34.61], [-1.84, 0.46, 32.38], [-1.84, 2.03, 30.29], [-4.1, -1.1, 41.13], [-4.1, 0.46, 39.03], [-4.1, -1.1, 36.81], [-4.1, 0.47, 34.61], [-4.09, -1.1, 32.37], [-4.1, 0.48, 30.31]], "relaxed_positions_A": [[-5.43, 1.04, 6.87], [-7.24, -0.0, 8.24], [-7.23, 2.08, 9.61], [-5.42, 1.04, 12.7], [-7.23, 0.0, 14.07], [-7.23, 2.09, 15.43], [-5.42, 1.04, 18.55], [-7.23, 0.0, 19.91], [-7.23, 2.09, 21.28], [-5.43, 1.03, 24.27], [-7.24, -0.01, 25.64], [-7.22, 2.08, 27.01], [-1.81, 1.04, 6.87], [-3.62, -0.0, 8.24], [-3.62, 2.08, 9.61], [-1.81, 1.04, 12.7], [-3.61, 0.0, 14.07], [-3.61, 2.09, 15.43], [-1.81, 1.04, 18.55], [-3.61, 0.0, 19.91], [-3.61, 2.09, 21.28], [-1.82, 1.03, 24.28], [-3.63, -0.0, 25.66], [-3.62, 2.09, 27.0], [-3.62, 4.17, 6.87], [-5.43, 3.13, 8.24], [-5.43, -1.05, 9.61], [-3.61, 4.17, 12.7], [-5.42, 3.13, 14.07], [-5.42, -1.04, 15.43], [-3.61, 4.17, 18.55], [-5.42, 3.13, 19.91], [-5.42, -1.04, 21.28], [-3.62, 4.18, 24.28], [-5.43, 3.12, 25.64], [-5.45, -1.05, 27.01], [-7.23, -2.09, 6.87], [-0.01, 6.26, 8.24], [-0.0, 2.08, 9.61], [-7.23, -2.09, 12.7], [0.0, 0.0, 14.07], [-9.04, -1.04, 15.43], [-7.23, -2.09, 18.55], [0.0, 0.0, 19.91], [-9.04, -1.04, 21.28], [-7.24, -2.1, 24.27], [-0.01, -0.0, 25.66], [-0.01, 2.09, 27.0], [-0.0, 4.17, 6.87], [-1.81, 3.13, 8.24], [-1.81, 5.21, 9.61], [0.0, 4.17, 12.7], [-1.81, 3.13, 14.07], [-1.81, 5.22, 15.43], [0.0, 4.17, 18.55], [-1.81, 3.13, 19.91], [-1.81, 5.22, 21.28], [-0.01, 4.18, 24.28], [-1.82, 3.12, 25.64], [-1.82, 5.21, 27.04], [-8.62, 2.03, 41.21], [-8.62, -2.67, 39.1], [-8.62, 2.03, 36.88], [-8.62, -2.67, 34.68], [-8.62, 2.03, 32.45], [-8.62, -2.66, 30.38], [-6.36, 0.46, 41.21], [-6.36, 2.03, 39.1], [-6.36, 0.46, 36.88], [-6.36, 2.03, 34.67], [-6.36, 0.46, 32.46], [-6.37, 2.03, 30.35], [-1.84, 3.59, 41.21], [-1.84, 5.16, 39.1], [-1.84, 3.59, 36.88], [-1.84, 5.16, 34.67], [-1.84, 3.6, 32.46], [-1.84, 5.16, 30.33], [-8.62, -1.1, 41.21], [-8.62, 0.46, 39.1], [-8.62, -1.1, 36.88], [-8.62, 0.46, 34.68], [-8.62, -1.1, 32.46], [-8.62, 0.46, 30.38], [-6.36, 3.59, 41.21], [-6.36, -1.1, 39.1], [-6.36, 3.59, 36.88], [-6.36, -1.1, 34.67], [-6.36, 3.59, 32.46], [-6.35, -1.1, 30.35], [-4.1, 2.03, 41.21], [-4.1, 3.59, 39.1], [-4.1, 2.03, 36.88], [-4.1, 3.59, 34.68], [-4.11, 2.03, 32.46], [-4.1, 3.59, 30.38], [-1.84, 0.46, 41.21], [-1.84, 2.03, 39.1], [-1.84, 0.46, 36.88], [-1.84, 2.03, 34.67], [-1.84, 0.46, 32.46], [-1.84, 2.03, 30.37], [-4.1, -1.1, 41.21], [-4.1, 0.46, 39.1], [-4.1, -1.1, 36.88], [-4.1, 0.46, 34.68], [-4.1, -1.1, 32.45], [-4.1, 0.47, 30.38]], "largest_force_eV_per_A": 0.062}, "notes_on_the_results": {"known_limit": "Against measurements of liquid metals on crystals with a gap, this method's works of separation did worse than predicting no change. They are those of ideal, clean faces, and can be many times the measured ones, above all on diamond, SiC and nitrides. "}, "run_times": ["structure search with the learned potential PET-MAD and D3 (108 atoms): 108 s on 16 vCPUs (AMD EPYC).", "r²SCAN+rVV10 potentials and edges of a bulk crystal in our DFT code (3 atoms): 4 s on 16 vCPUs (AMD EPYC).", "HSE06 band edges of a bulk crystal in our DFT code (3 atoms): 5 s on 16 vCPUs (AMD EPYC).", "r²SCAN+rVV10 relaxation of a slab in our DFT code, 3 runs (48 to 108 atoms): 29 to 220 s each on 16 vCPUs (AMD EPYC).", "r²SCAN+rVV10 single point of a slab in our DFT code, 3 runs (48 to 108 atoms): 33 to 222 s each on 16 vCPUs (AMD EPYC)."]}